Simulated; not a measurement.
{"property": "binding of a point defect to a dislocation", "host": "Au", "host_structure": "fcc", "dislocation": "1/2⟨110⟩ edge dislocation", "burgers_vector": "1/2⟨110⟩, 2.89 Å long", "line": "⟨112⟩", "glide_plane": "{111}", "defect": "Ni in place of Au", "series": ["Substitutes for Au, and its vacancy, at the 1/2⟨110⟩ edge dislocation in Au, by defect", "Ni in place of Au at the dislocations of Au, by dislocation", "Substitutional Ni at the 1/2⟨110⟩ edge dislocation in fcc elements, by host"], "definition": "The defect's energy in the perfect crystal less that at its best place found at the core, each over the same cell without it, so that a positive value means attraction. The defect is defined by the atoms added and removed, and may take any shape.", "cell": "A periodic cell of 744 atoms, 10.0 Å long along the line, has two straight dislocations of opposite sign. Each lies 26 Å from the nearest other, and the cell was strained to cancel its mean normal stresses across the line, which leaves shear stresses of up to 0.5 GPa. Like dislocations repeat every 45 Å on a glide plane, which makes a split or spread core narrower than a lone one. One dislocation takes the defect.", "method": "Plane-wave PAW DFT in our DFT code, at 0 K, with no vibrations or spin–orbit coupling. Every run has a cutoff of 330 eV (the middle of its fade, and below the program's default for many elements), with our DFT code's larger frozen core for Au, and Gaussian smearing of 0.25 eV. PBEsol relaxed the structures, at its own lattice. The values in r²SCAN and RPBE are single points on those, scaled to each one's own volume. Each supercell's energy follows our DFT code's search for lower electronic states, magnetic ones included. The reference is a perfect supercell of 288 atoms with the same length along the line. Forces are under 0.02 eV/Å, with the atoms over 12 Å across the line from the defect held, on a 1×1×2 k-mesh that is shifted by a quarter step. Half-shifted meshes of 2×2×6 and 3×3×6 in the two cells, run from the same moments with no new search, change PBEsol's binding by -0.05 eV, which is added to each method's value. They also decide between places within 0.08 eV.", "search": "At the core the learned potential PET-OMat made 38 relaxations, from unlike sites and from random leaps. DFT relaxed 5 structures: the lowest of those and some sites picked for their strain or bonding. The perfect crystal was searched likewise, with 1 in DFT.", "known_errors": "This kind of calculation narrowly missed its check against measurements. r²SCAN gave 9 of 13 bindings within a factor of 1.5 (median error 18%), while H in Al, N in Fe, O in Ta and Ag in Al were 36 to 70% too weak. Differences between like cases had 13 of 16 signs right, but a median error of 53%, where 50% was allowed. That covers only the hosts Al, Fe, Ni, Cu, Ag, Ta and W. In a test with embedded-atom potentials, this cell bound a vacancy 16% more strongly in Al and 26% more strongly in Cu than a cell over twice as wide. In 5 DFT repeats, a line at least half as long again changed the binding by 0.015 eV (3%) on average. In 11 random cases, a search twice as wide and from another seed changed none by over 0.03 eV (3%). On nine bindings in Al, Cu, Mo and W, eight of them in smaller cells, r²SCAN in VASP differed by 0.012 eV (2%) on average, and by at most 0.035 eV (9%). On 27 in Al, Nb and Ta it differed by 0.029 eV (4%) on average, and most for Fe, whose moments differed too: by 0.12 eV (14%) in Ta, and by 0.23 eV in Nb, where our DFT code found no binding. In 58 tests of r²SCAN, PBEsol and RPBE on small cells, these settings gave forces within 0.5% of those at 600 eV with the default cores.", "binding_energy_eV": {"PBEsol": 0.12, "r²SCAN": 0.11, "RPBE": 0.08}, "agreement": "All find attraction. They span 0.04 eV, or 39% of their mean size.", "by_place": {"about": "PBEsol's binding at each unlike place that it relaxed, on the relaxations' mesh, plus the finer meshes' change of the best place's binding. So the other rows can be 0.1 eV off.", "columns": ["x from the core's middle (Å)", "y", "the clean site's volume (% over the crystal's)", "nearest atoms", "binding (eV)"], "rows": [[-5.5, -0.9, -1.3, "11 Au at 2.65–2.92 Å", 0.12], [-4.1, -0.9, -1.4, "11 Au at 2.65–2.92 Å", 0.12], [6.8, -0.9, -1.1, "11 Au at 2.66–2.91 Å", 0.11], [15.3, -0.4, 0.0, "12 Au at 2.79–2.85 Å", 0.0, "between the dislocations"], [-4.8, 1.6, 5.3, "12 Au at 2.71–3.37 Å", -0.21]]}, "structures_in_PBEsol": {"about": "Of the main states. Atoms are given in Å from the guest, with z along the line, and at the core y normal to {111}. The crystal's nearest neighbours are 2.89 Å apart. A Löwdin charge depends on its basis, and suits only a comparison of the two places.", "clean_core": {"atoms_unlike_the_crystal's_by_common_neighbour_analysis_in_5.00_ang_of_line": {"hcp": 10, "other": 9}}, "at_the_core": {"ang_from_the_core's_middle": 5.6, "side": "the extra half-plane's (compressed)", "clean_site's_Voronoi_volume_percent_over_the_crystal's": -1.3, "nearest_atoms": "11 Au at 2.65–2.92 Å", "ang_off_its_site": 0.06, "host_atoms_that_moved_over_0.3_bonds": 0, "Lowdin_charge_e": 0.16, "moment_added_to_the_cell_muB": 0.0, "atoms": ["Ni 0.00 0.00 0.00", "Au 2.65 0.08 -0.16", "Au -2.66 0.21 0.14", "Au 1.33 0.07 2.33", "Au -1.33 0.14 -2.35", "Au -0.68 2.37 1.14", "Au 0.79 2.34 -1.24", "Au 1.27 -2.31 -0.85", "Au -1.50 -2.22 -0.76", "Au -0.11 -2.29 1.66", "Au -1.37 0.08 2.57", "Au 1.37 0.00 -2.58", "Au 2.41 2.46 1.29", "Au -2.28 2.57 -1.37", "Au 2.70 -2.37 1.61", "Au -0.12 -2.34 -3.32", "Au -2.93 -2.21 1.77"]}, "in_the_perfect_crystal": {"nearest_atoms": "12 Au at 2.82–2.83 Å", "ang_off_its_site": 0.0, "host_atoms_that_moved_over_0.3_bonds": 0, "Lowdin_charge_e": 0.18, "moment_added_to_the_cell_muB": 0.0, "atoms": ["Ni 0.00 0.00 0.00", "Au 0.00 -2.30 1.62", "Au 2.82 0.00 0.00", "Au 1.41 -2.30 -0.82", "Au -1.41 -2.30 -0.83", "Au -2.83 0.00 -0.01", "Au -1.41 2.31 0.82", "Au 1.41 0.00 2.45", "Au 0.00 2.31 -1.63", "Au -1.41 0.00 2.45", "Au 1.41 2.31 0.82", "Au -1.41 0.01 -2.46", "Au 1.41 0.00 -2.46", "Au 2.89 -2.36 1.66", "Au -2.89 -2.36 1.66", "Au -2.89 2.36 -1.67", "Au 2.89 2.36 -1.67", "Au 0.00 2.36 3.35", "Au 0.00 -2.35 -3.35"]}}, "run_times": ["PBEsol relaxation of the host alone in the dipole's cell, with a search for lower electronic states, in our DFT code (744 atoms): 308 s on one H100.", "a search of a defect's sites and shapes, with the learned potential PET-OMat, 2 runs (288 to 744 atoms): 63 to 90 s each on 16 vCPUs (AMD EPYC).", "PBEsol relaxation of the defect in the dipole's cell, with a search for lower electronic states, in our DFT code, 5 runs (744 atoms): 287 to 304 s each on one H100.", "PBEsol single point of the host alone in the dipole's cell, on a finer mesh, in our DFT code (744 atoms): 249 s on one H100.", "PBEsol single point of the defect in the dipole's cell, on a finer mesh, in our DFT code, 3 runs (744 atoms): 167 to 173 s each on one H100.", "r²SCAN single point of the defect in the dipole's cell, with a search for lower electronic states, in our DFT code (744 atoms): 609 s on one H100.", "r²SCAN single point of the host alone in the dipole's cell, with a search for lower electronic states, in our DFT code (744 atoms): 338 s on one H100.", "RPBE single point of the defect in the dipole's cell, with a search for lower electronic states, in our DFT code (744 atoms): 281 s on one H100.", "RPBE single point of the host alone in the dipole's cell, with a search for lower electronic states, in our DFT code (744 atoms): 200 s on one H100.", "PBEsol relaxation of the host alone in the perfect supercell, with a search for lower electronic states, in our DFT code (288 atoms): 30 s on one H100.", "PBEsol relaxation of the defect in the perfect supercell, with a search for lower electronic states, in our DFT code (288 atoms): 43 s on one H100.", "PBEsol single point of the host alone in the perfect supercell, on a finer mesh, in our DFT code (288 atoms): 30 s on one H100.", "PBEsol single point of the defect in the perfect supercell, on a finer mesh, in our DFT code (288 atoms): 33 s on one H100.", "r²SCAN single point of the defect in the perfect supercell, with a search for lower electronic states, in our DFT code (288 atoms): 87 s on one H100.", "r²SCAN single point of the host alone in the perfect supercell, with a search for lower electronic states, in our DFT code (288 atoms): 42 s on one H100.", "RPBE single point of the defect in the perfect supercell, with a search for lower electronic states, in our DFT code (288 atoms): 43 s on one H100.", "RPBE single point of the host alone in the perfect supercell, with a search for lower electronic states, in our DFT code (288 atoms): 31 s on one H100."]}